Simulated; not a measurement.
{"formula": "Ra2HgO2I2", "space_group": "C2/m", "property": "effective masses", "method": {"name": "r²SCAN+rVV10 without spin–orbit coupling or phonons, as the bare bands' conductivity masses, averaged over each edge's carriers at 300 K", "program": "The DFT code and BoltzTraP2 26.3.1", "known_error": "In our tests against HSE06 with spin–orbit coupling, r²SCAN's mean masses were 8% off for the electrons of 12 semiconductors and 13% off for the holes of nine, which were mostly too light."}, "notes": ["A carrier's mass is the harmonic mean over directions.", "The distance to the next band is the least at one k-point, among the states within 0.1 eV of the edge.", "Spin–orbit coupling on its heavy atoms can change the masses markedly.", "Coordinates of k are in the reciprocal axes of the conventional cell.", "The remaining notes are on the crystal's structure and ground state.", "Nearly all the compounds of Ra from which the hull is built are copies of like elements' compounds, so a missing competing phase is likelier than usual.", "The gap in r²SCAN+rVV10 is typically 20 to 30% too narrow, by our tests.", "With spin–orbit coupling a gap in r²SCAN+rVV10 is usually too narrow, so it needn't be nearer the real one than the gap without."], "structure": {"cell": {"a": 12.649, "b": 4.51, "c": 8.967, "beta": 123.35}, "sites": [["Ra", "4i", 0.1989, 0, 0.7735], ["Hg", "2a", 0, 0, 0], ["O", "4i", 0.1777, 0, 0.0584], ["I", "4i", 0.4255, 0, 0.6433]], "relaxed_in": "r²SCAN+rVV10", "starting_structure": "a guess, made by putting other elements into another crystal's structure, with its cell estimated from like compounds, by learned potentials and a fit to DFT's volumes"}, "values": {"electron_mass_mₑ": 0.4, "electron_masses_by_direction_mₑ": {"at 12° from [10−1]": 0.38, "at 11° from [101]": 0.39, "along b": 0.44}, "electron_density_of_states_mass_mₑ": 0.39, "effective_density_of_conduction_states_at_300_K_per_cm3": 6.2e+18, "conduction_bottom_at": "Γ", "distance_to_the_next_conduction_band_eV": 1.46, "hole_mass_mₑ": 2.5, "hole_masses_by_direction_mₑ": {"along [10−1]": 1.6, "along b": 3.1, "at 22° from the normal to the ab plane": 3.9}, "hole_density_of_states_mass_mₑ": 4.4, "effective_density_of_valence_states_at_300_K_per_cm3": 2.3e+20, "valence_top_at": "near k = (1, 0.11, −0.5)", "distance_to_the_next_valence_band_eV": 0.0}, "ground_state": {"method": "r²SCAN+rVV10", "program": "dft", "energy_above_hull_meV_per_atom": 0, "magnetic_order": "none"}, "run_times": {"this_property": ["r²SCAN+rVV10 single point with band energies, 3 runs (7 atoms, 45 k-points): from 20 s (bands at 1 k-point) to 54 s (bands at 69 k-points) on 4 vCPUs (Intel Xeon), summing to 1.9 min.", "r²SCAN+rVV10 single point with band energies, 4 runs (7 atoms, 45 k-points): from 27 s (bands at 320 k-points) to 33 s (bands at 298 k-points) on 16 vCPUs (Intel Xeon), summing to 2.0 min.", "BoltzTraP2, band interpolation and Boltzmann transport (7 atoms, 6 bands, 604 irreducible k-points): 38 s on 4 vCPUs (AMD EPYC).", "Together these used 41 vCPU-minutes."]}}